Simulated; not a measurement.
{"material": "amorphous Si₅₇Ta₄₃ oxynitride with 35% N", "family": "silicate, aluminate and oxynitride glasses", "design": {"Al": 0, "Mg": 0, "Sr": 0, "La": 0, "Y": 0, "Sc": 0, "Ta": 43, "Ti": 0, "nitrogen": 35}, "nominal_atomic_percent": {"Si": 19.76, "Ta": 14.9, "O": 42.47, "N": 22.87}, "method": "One small cell of this glass, which a learned potential quenched from the melt. r²SCAN in the DFT code relaxed the atoms without spin, in a cell whose volume the potential had set, and HSE06 was run on the result. A gap lies between a cell's highest filled and lowest empty levels at Γ, so tail and defect states count. The formation energy is from the elements' crystals and O₂ and N₂ molecules, with no correction. The quench is many orders of magnitude faster than any real melt's, and the glass has no hydrogen or pores, so a deposited film may be denser or lighter. This composition may crystallise, unmix or lose nitrogen when it is really melted.", "check_against_measurements": "None of these values has been checked against measurements.", "atoms_in_the_cell": {"N": 18, "O": 35, "Si": 16, "Ta": 12}, "shows_crystalline_order": false, "formation_energy_ev_per_atom": -2.187, "r2scan_gap_ev": 3.049, "hse06_gap_ev": 3.966, "relaxation": {"converged": true, "steps": 8, "energy_change_ev": -0.246, "largest_force_left_ev_per_angstrom": 0.065}, "structure_from_the_learned_potential": {"cubic_cell_side_angstrom": 10.521, "positions_angstrom": {"N": [[8.162, 5.958, 6.619], [6.75, 4.363, 7.994], [9.076, 2.266, 0.704], [8.211, 6.616, 1.252], [7.038, 3.444, 5.346], [5.245, 10.44, 2.727], [1.416, 2.048, 1.877], [4.923, 1.67, 4.755], [7.048, 2.21, 2.747], [9.006, 8.759, 5.256], [7.936, 9.275, 0.416], [4.505, 8.299, 4.588], [1.443, 2.049, 4.639], [2.91, 2.394, 7.248], [8.486, 4.229, 2.697], [6.817, 4.156, 0.405], [9.682, 4.545, 8.971], [5.447, 6.886, 1.423]], "O": [[10.051, 6.407, 3.445], [3.709, 5.985, 3.309], [10.313, 0.248, 3.317], [4.3, 2.594, 2.381], [2.401, 10.365, 3.375], [2.364, 9.443, 0.18], [5.616, 5.729, 5.838], [1.738, 5.165, 8.004], [2.568, 7.195, 1.323], [9.136, 0.008, 8.381], [4.285, 3.189, 9.733], [3.639, 1.126, 0.386], [1.65, 7.337, 9.366], [6.987, 1.464, 9.83], [1.215, 0.584, 8.003], [7.603, 9.414, 2.983], [5.894, 1.955, 7.392], [7.682, 6.376, 3.998], [10.492, 3.042, 6.747], [3.165, 0.008, 6.083], [10.52, 0.431, 0.065], [3.444, 4.78, 1.047], [2.984, 7.157, 6.533], [3.685, 10.444, 8.621], [6.722, 6.463, 9.586], [0.458, 8.763, 7.341], [5.094, 9.486, 0.166], [10.13, 0.526, 6.023], [0.252, 6.389, 6.173], [1.254, 2.839, 10.102], [0.048, 8.104, 0.784], [7.316, 0.697, 5.378], [9.256, 2.302, 4.479], [3.222, 4.541, 5.367], [9.132, 7.361, 9.264]], "Si": [[8.654, 5.918, 2.752], [3.827, 6.239, 1.717], [6.68, 5.926, 0.598], [9.008, 7.858, 0.308], [1.62, 8.022, 0.313], [10.458, 10.273, 7.459], [6.875, 4.838, 6.356], [1.251, 1.013, 3.228], [7.837, 3.217, 1.433], [10.505, 2.05, 5.497], [5.455, 1.617, 3.022], [6.312, 1.906, 5.846], [3.7, 10.204, 10.23], [2.787, 0.717, 7.527], [7.96, 3.152, 3.923], [0.242, 1.938, 0.65]], "Ta": [[6.205, 8.944, 1.637], [8.603, 0.444, 10.168], [0.707, 3.71, 8.389], [6.033, 3.005, 9.151], [3.166, 2.723, 5.443], [9.192, 6.917, 5.168], [8.656, 10.298, 4.277], [4.014, 10.064, 4.345], [1.414, 7.071, 7.492], [8.254, 5.75, 8.563], [3.134, 2.873, 0.874], [4.092, 6.46, 5.087]]}}, "structure_relaxed_by_dft": {"cubic_cell_side_angstrom": 10.521, "positions_angstrom": {"N": [[8.144, 5.948, 6.619], [6.68, 4.4, 7.983], [9.083, 2.259, 0.731], [8.162, 6.679, 1.289], [7.021, 3.449, 5.347], [5.293, 10.421, 2.739], [1.444, 2.024, 1.869], [4.91, 1.682, 4.741], [7.032, 2.257, 2.727], [8.987, 8.781, 5.354], [7.962, 9.3, 0.436], [4.413, 8.221, 4.456], [1.443, 2.017, 4.64], [2.957, 2.359, 7.22], [8.461, 4.275, 2.702], [6.842, 4.183, 0.356], [9.629, 4.5, 8.961], [5.431, 6.874, 1.444]], "O": [[10.017, 6.459, 3.48], [3.724, 5.889, 3.311], [10.327, 0.217, 3.316], [4.317, 2.58, 2.346], [2.429, 10.359, 3.348], [2.378, 9.439, 0.218], [5.595, 5.77, 5.811], [1.722, 5.184, 8.04], [2.554, 7.172, 1.359], [9.171, 0.008, 8.372], [4.293, 3.19, 9.715], [3.661, 1.096, 0.389], [1.689, 7.391, 9.368], [7.034, 1.504, 9.833], [1.263, 0.587, 7.944], [7.628, 9.38, 3.037], [5.909, 1.941, 7.394], [7.654, 6.423, 4.039], [10.511, 3.058, 6.737], [3.243, 10.46, 6.074], [0.008, 0.47, 0.014], [3.415, 4.76, 1.051], [2.967, 7.188, 6.532], [3.715, 10.418, 8.63], [6.705, 6.502, 9.591], [0.502, 8.785, 7.313], [5.09, 9.434, 0.221], [10.085, 0.552, 6.013], [0.247, 6.413, 6.187], [1.229, 2.868, 10.094], [0.055, 8.105, 0.804], [7.293, 0.689, 5.335], [9.266, 2.357, 4.454], [3.18, 4.536, 5.414], [9.137, 7.31, 9.3]], "Si": [[8.615, 5.964, 2.789], [3.811, 6.209, 1.723], [6.662, 5.951, 0.585], [9.021, 7.864, 0.319], [1.625, 8.014, 0.334], [10.485, 10.289, 7.431], [6.839, 4.852, 6.346], [1.261, 0.991, 3.234], [7.841, 3.249, 1.422], [10.498, 2.075, 5.484], [5.473, 1.603, 3.022], [6.306, 1.895, 5.835], [3.718, 10.174, 10.237], [2.846, 0.676, 7.492], [7.939, 3.174, 3.914], [0.254, 1.962, 0.657]], "Ta": [[6.248, 8.917, 1.654], [8.63, 0.465, 10.151], [0.67, 3.74, 8.394], [6.031, 3.005, 9.123], [3.165, 2.711, 5.429], [9.186, 6.933, 5.203], [8.681, 10.265, 4.317], [4.025, 10.011, 4.313], [1.413, 7.075, 7.507], [8.204, 5.741, 8.56], [3.161, 2.845, 0.868], [4.032, 6.421, 5.084]]}}, "run_times": ["a learned potential's quench at 7 K/ps in LAMMPS, 4 melts to a run, 4 runs (398 to 401 atoms): 3,005 to 3,061 s each on 4 vCPUs (Intel Xeon).", "a learned potential's quench of 6 small cells in LAMMPS (78 atoms): 261 s on 4 vCPUs (AMD EPYC).", "r²SCAN relaxation, 6 runs (78 to 81 atoms): 46 to 140 s each on 16 vCPUs (AMD EPYC, Intel Xeon).", "r²SCAN single point, 6 runs (78 to 81 atoms): 5 to 15 s each on 16 vCPUs (AMD EPYC, Intel Xeon).", "HSE06 single point, 6 runs (78 to 81 atoms): 18 to 31 s each on 16 vCPUs (AMD EPYC, Intel Xeon)."]}